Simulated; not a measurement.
{"film": "amorphous In–Ga–Zn oxide (In:Ga:Zn = 3:1:1)", "defect": "a doubly ionised oxygen vacancy", "series": "Oxygen vacancies in whole cells of amorphous In–Ga–Zn oxides, from film to film", "method": "Plane-wave PAW DFT in our DFT code, at the one k-point (¼, ¼, ¼) and at the film's own fixed lattice. r²SCAN found the structures, with the middle of a smooth cutoff at 330 eV in the searches and then at 540 eV. HSE06, DD-PBE0 and HISS are single points at those structures, at 510 eV. DD-PBE0 has 1/ε∞ = 0.26 of exact exchange, by the film's calculated ε∞, and HISS is a double range-separated hybrid. An even number of electrons was relaxed without spin, and then tested for a lower magnetic state in r²SCAN, but not in the hybrids. \"HSE06, relaxed\" has each structure converged again in HSE06. The search alone was at the k-point (½, ½, ½). A site is named by the metals about its O in the perfect film. A vacancy's site is the O's place that is left over when all O are matched to those by the least movement. The vacancy was relaxed at every O, and again with each near O halfway into it. Further starts came from a learned potential, which relaxed nine hard shakes at every O, and annealed the 16 lowest sites for 16 ps at up to 900 K. The neutral vacancy was relaxed at every O and about the lowest ionised forms, with metals drawn together, but had no anneal of its own, which may raise the level. A neutral form counts only if it keeps its electrons, though one that gives them to the conduction band may lie lower. A minimum or a hop wasn't kept if its atoms that move over 0.5 Å (16 or more, for a neutral form) form a chain across the cell, and so join their own images. A glass can relax for good when it's disturbed. So at low or limiting minima the defect was undone and the film relaxed, and any gain of over 0.05 eV was added back there, and at each minimum that is nearer to that film than to the first. That test can miss a gain, so a low site may still owe some of its depth to one. It can also find a gain that a form hadn't taken, which puts that form too high. A vacancy's O was put back in its own place and in other holes, 24 of them for the lowest sites. Hops between those minima were then tried in rounds, the likeliest to carry the flow first, by nudged elastic bands, and each saddle was converged and relaxed down both sides. It gets the lesser of their gains, and lies no lower than either. A converged elastic band also joins its own ends, at its top, and a low one that failed to was run longer, with twice the images. A band can step over a narrow saddle or a gain, or pass through a minimum or a hop that spans the cell, and so may join its ends too low. A minimum's chain across the cell was counted from the first film. But once the search had ended, up to two refused minima of charge +2 were tested further, if they lay over 0.05 eV under the lowest and had no chain as counted from a film that had relaxed for good. Each was kept if it stayed that low after more tests for a gain, and also after allowing for its change against plain vacancies in a cell four times as large. A gain that those tests found was also added back at any kept minimum that is nearer to its film than to every earlier one. The long-range barrier is the top of the lowest way that was found from a site to its own periodic image, over the cell's lowest site, without the zero-point energy. The diffusivity D is that of one defect in equilibrium on the whole periodic network, as the mean of three axes. The search aims at the lowest way in any direction, so D is often that of one channel, which repeats from cell to cell. Rates are from harmonic transition-state theory with quantum modes and no thermal expansion, times Skodje and Truhlar's tunnelling factor for a parabolic barrier. A prefactor is one saddle's rate divided by exp(−barrier/kT), so it includes the zero-point energy, which the barrier leaves out. Every method's rate has r²SCAN's prefactor, in which any other mode within 15 cm⁻¹ of zero counts as 15. The modes are the whole cell's, at the search's settings. A site's share of the time includes its vibrations' free energy, and a rate from the lowest site counts only for that site's share. Only the sites and saddles that matter most were converged at 540 eV, and have their own hybrids and modes. The rest keep the search's energies, moved as those moved on average, though a hybrid can reorder them by a few tenths of an eV. A linear fit of ours, of the hybrids' energies to interatomic distances, then picked any further minima of charge +2 that a hybrid might put under the lowest, and up to three of those were converged too. One was passed over if it lay in another relaxed film, or if its own or a neighbour's undoing showed a gain in r²SCAN, or by that fit one of over half its depth in a hybrid. No value is the fit's. It also picked saddles to converge, where their assumed heights made a hybrid's way across seem too low or too high. A step's free energy is never taken as lower than that of either end. Where unconverged minima more than halved D in that way, the weightiest were converged too. A missed hop would make D too low, and a missed deeper site too high. A real film also has rarer and deeper sites than one cell, and other defects that trap, so fewer defects should move more slowly there. A formation energy has the Fermi level at the same method's conduction edge, with the atoms at rest, counts O from ½O₂ and H from ½H₂, and has Kumagai and Oba's correction for a charge's images, as the mean over the cell's converged structures at that charge. The level is the Fermi level at which the lowest forms that were found at the two charges tie, wherever they lie in the cell. It's counted from that edge, so one in the gap is negative. D is the vacancy's, as the net flow of O that it carries, and not a tracer's. D at the edge is for the Fermi level at the conduction edge, if the ionised vacancy freely becomes the cell's lowest neutral one, which is assumed not to move. That one's hops would raise it, and a lower neutral form would lower it. It leaves out the charge +1, and the change in vibrations between those two. In, Ga and Zn count as bonded to O within 2.65, 2.35 and 2.5 Å, and to H within 2.45, 2.2 and 2.25. A bond to O is broken or made if it passes that by 0.15 Å on both sides.", "film's_making": "The film is modelled by 8 cubic, periodic and stoichiometric cells of 168 atoms, with no surface and no hydrogen of their own. A learned potential cooled each from a melt, at 10 K/ps from 1,900 to 700 K, at no pressure. r²SCAN relaxed the cells to zero pressure, though a cube keeps a shear stress of about 1 GPa, and aged them: it put a vacancy (neutral, and +2) or a proton at each O, or a hydride beside each metal atom, relaxed, undid that and relaxed again, and kept any form that was over 0.04 eV lower with no O–O or metal–metal bond. A wider search can still find lower ones. A sputtered or ALD film isn't made so, and its structure may differ.", "known_errors": "An ionised vacancy's change fills much of so small a cell, so one cell's figures are rough. In six cells of different compositions, r²SCAN's search went on with more starts at every O, about 65% more hops and a longer anneal at 1,000 K. That found a lower way across in three, by 0.10 to 0.32 eV, and moved the barrier by 0.13 eV (root mean square; 9%) and D at 300 °C by 0.9 of a decade. In 12 cells the lowest site and the two weightiest saddles were converged again in a cell eight times as large, in r²SCAN at the lower cutoff and with no new search. The heights of 19 saddles moved by 0.27 eV (root mean square; 19% of the mean barrier), and by up to 0.8, while 5 didn't converge. None of those cells was of lowered density. A minimum that is nearer to several relaxed films than to the first takes the greatest of their gains, which may be too much. At the search's own sites every method takes r²SCAN's gain, which the lowest has in about a third of the cells. Some of a site's depth in a hybrid may be a gain of the film's that r²SCAN lacks. The remaining tests were of single hops in such films. At the full cutoff and with opposite finite differences, 12 hops' r²SCAN prefactors moved by 0.08 of a decade (root mean square; 20%), but the harmonic approximation itself wasn't tested. At the same structures, 31 r²SCAN barriers differed in VASP by 0.05 eV (root mean square; 6%). Against the RPA at the same structures, 36 barriers of defects with H were on average 12% lower in r²SCAN, and 7 to 8% in HSE06 and DD-PBE0, while HISS's scattered by 12%. For 24 of bare vacancies, the root mean square difference was 5% in HSE06 and DD-PBE0, 10% in r²SCAN and 14% in HISS.", "lab_check": "We found no measured barrier or rate that is known to be this defect's, so these values are unchecked. Models of films' anneals and transistors' drift that were built on like calculations have missed their tests against measurements.", "cell": {"name": "cell 3", "atoms": "In42 Ga14 Zn14 O98", "side_Å": 13.0, "film's_density_g/cm³": 6.27, "defects_per_cm³": "5e+20"}, "search": "734 relaxations and 630 tried hops gave 479 minima and 292 saddles that were kept. Of those, 7 sites and 13 tops were converged at 540 eV and kept, which in r²SCAN at 300 °C have 97% of the defect's time and 87% of the resistance. The main ones are given.", "lowest_sites": [{"site": "O 114 (In4Zn)", "film's_change": {"furthest_move": "Ga by 0.93 Å", "move_over_0.5_Å": "1 Ga, 2 In, 2 O and 1 Zn", "bonds_broken": "1 In–O, 1 Ga–O and 1 Zn–O", "bonds_made": "3 In–O, 1 Ga–O and 1 Zn–O"}, "over_the_lowest_eV": {"r²SCAN": 0.0, "HSE06": 0.0, "DD-PBE0": 0.0, "HISS": 0.0, "HSE06, relaxed": 0.0}, "share_of_the_defect's_time_in_r²SCAN": {"100 °C": "10%", "400 °C": "3%"}}, {"site": "O 114 (In4Zn)", "film's_change": {"furthest_move": "Ga by 1.19 Å", "move_over_0.5_Å": "2 Ga, 2 In, 4 O and 1 Zn", "bonds_broken": "2 In–O, 2 Ga–O and 1 Zn–O", "bonds_made": "5 In–O, 2 Ga–O and 1 Zn–O"}, "over_the_lowest_eV": {"r²SCAN": 0.06, "HSE06": 0.09, "DD-PBE0": 0.09, "HISS": 0.15, "HSE06, relaxed": 0.08}, "share_of_the_defect's_time_in_r²SCAN": {"100 °C": "10%", "400 °C": "6%"}}, {"site": "O 109 (InGaZn)", "film's_change": {"furthest_move": "Ga by 1.20 Å", "move_over_0.5_Å": "1 Ga, 2 O and 1 Zn", "bonds_broken": "1 Zn–O", "bonds_made": "1 In–O, 1 Ga–O and 1 Zn–O"}, "over_the_lowest_eV": {"r²SCAN": 0.09, "HSE06": 0.22, "DD-PBE0": 0.23, "HISS": 0.42, "HSE06, relaxed": 0.21}, "share_of_the_defect's_time_in_r²SCAN": {"100 °C": "33%", "400 °C": "22%"}}, {"site": "O 109 (InGaZn)", "film's_change": {"furthest_move": "Ga by 1.23 Å", "move_over_0.5_Å": "2 Ga, 5 O and 1 Zn", "bonds_broken": "3 In–O, 1 Ga–O and 2 Zn–O", "bonds_made": "3 In–O, 3 Ga–O and 1 Zn–O"}, "over_the_lowest_eV": {"r²SCAN": 0.12, "HSE06": 0.3, "DD-PBE0": 0.31, "HISS": 0.48, "HSE06, relaxed": 0.24}, "share_of_the_defect's_time_in_r²SCAN": {"100 °C": "40%", "400 °C": "45%"}}], "lowest_way_across_in_r²SCAN": {"steps": 23, "sites": "O 128 (In4), O 144 (In2GaZn), O 101 (In2Ga), O 114 (In4Zn), O 107 (In2Ga), O 102 (In3Ga), O 121 (In2Ga), O 124 (InGa2), O 109 (InGaZn), O 96 (In2Zn2), O 128 (In4)"}, "limiting_steps": [{"step": "O moves into the vacancy", "top": "a saddle", "sites": ["In3Ga", "In2Ga"], "O_moves_Å": 1.72, "film's_change": {"furthest_move": "O by 1.72 Å", "move_over_0.5_Å": "2 O", "bonds_broken": "1 Ga–O"}, "moving_O's_metals": "In at 1.98 Å (5 O), In at 1.98 Å (4 O)", "atoms_within_3.5_Å_of_the_moving_O_xyz": "O 0.00 0.00 0.00; In 1.43 0.08 1.36; In -0.43 -1.33 -1.41; O -1.90 1.76 -0.84; Ga -1.23 -1.87 1.59; Ga -0.41 2.79 -0.83; O -1.36 -2.67 -0.12; O 0.20 -1.26 2.74; O -2.55 -0.67 1.82; O 2.67 1.82 0.62; O -0.08 3.17 0.91; O 2.98 -1.16 0.84; O 0.84 -1.20 -2.98; O -2.03 -0.93 -2.62", "imaginary_wavenumber_cm⁻¹": 148, "over_the_lowest_site_eV": {"r²SCAN": 1.28, "HSE06": 1.19, "DD-PBE0": 1.18, "HISS": 1.15, "HSE06, relaxed": 1.19}, "prefactor_from_r²SCAN's_lowest_site_THz": {"100 °C": 20.0, "200 °C": 23.0, "300 °C": 24.0, "400 °C": 25.0}, "share_of_the_network's_resistance_in_r²SCAN": {"100 °C": "36%", "400 °C": "21%"}}, {"step": "O moves into the vacancy", "top": "a saddle", "sites": ["In2Ga", "In3Ga"], "O_moves_Å": 1.73, "film's_change": {"furthest_move": "O by 1.73 Å", "move_over_0.5_Å": "1 O", "bonds_made": "1 Ga–O"}, "moving_O's_metals": "In at 1.98 Å (5 O), In at 1.98 Å (4 O)", "atoms_within_3.5_Å_of_the_moving_O_xyz": "O 0.00 0.00 0.00; In 1.41 0.05 1.39; In -0.39 -1.35 -1.40; O -1.90 1.71 -0.84; Ga -1.25 -1.92 1.63; Ga -0.40 2.74 -0.82; O -1.36 -2.67 -0.11; O 0.17 -1.29 2.75; O -0.08 3.11 0.92; O 2.69 1.77 0.63; O 0.87 -1.21 -2.98; O 2.99 -1.17 0.91; O -2.64 -0.79 1.89; O -2.00 -0.97 -2.61", "imaginary_wavenumber_cm⁻¹": 141, "over_the_lowest_site_eV": {"r²SCAN": 1.27, "HSE06": 1.15, "DD-PBE0": 1.14, "HISS": 1.05, "HSE06, relaxed": 1.14}, "prefactor_from_r²SCAN's_lowest_site_THz": {"100 °C": 12.0, "200 °C": 14.0, "300 °C": 15.0, "400 °C": 16.0}, "share_of_the_network's_resistance_in_r²SCAN": {"100 °C": "31%", "400 °C": "17%"}}, {"step": "O moves into the vacancy", "top": "a saddle", "sites": ["In2Ga", "In3Ga"], "O_moves_Å": 1.76, "film's_change": {"furthest_move": "O by 1.76 Å", "move_over_0.5_Å": "2 O and 1 In", "bonds_broken": "1 Ga–O", "bonds_made": "1 Ga–O"}, "moving_O's_metals": "In at 1.98 Å (5 O), In at 1.98 Å (4 O)", "atoms_within_3.5_Å_of_the_moving_O_xyz": "O 0.00 0.00 0.00; In 1.42 0.06 1.38; In -0.35 -1.36 -1.40; O -1.88 1.71 -0.86; Ga -1.25 -1.94 1.61; Ga -0.37 2.72 -0.81; O -1.35 -2.69 -0.13; O 0.18 -1.29 2.74; O -0.08 3.11 0.93; O 2.70 1.77 0.62; O 0.89 -1.21 -2.98; O 3.00 -1.17 0.91; O -2.66 -0.83 1.90; O -2.00 -1.02 -2.58", "imaginary_wavenumber_cm⁻¹": 141, "over_the_lowest_site_eV": {"r²SCAN": 1.36, "HSE06": 1.27, "DD-PBE0": 1.27, "HISS": 1.21, "HSE06, relaxed": 1.27}, "prefactor_from_r²SCAN's_lowest_site_THz": {"100 °C": 74.0, "200 °C": 81.0, "300 °C": 86.0, "400 °C": 89.0}, "share_of_the_network's_resistance_in_r²SCAN": {"100 °C": "11%", "400 °C": "19%"}}, {"step": "the film rearranges about the defect", "top": "a saddle", "sites": ["In4"], "O_moves_Å": 0.96, "film's_change": {"furthest_move": "Ga by 1.39 Å", "move_over_0.5_Å": "1 Ga and 2 O", "bonds_broken": "1 In–O and 1 Ga–O", "bonds_made": "1 Ga–O"}, "moving_O's_metals": "In at 2.06 Å (5 O), Zn at 2.15 Å (5 O), In at 2.18 Å (5 O)", "atoms_within_3.5_Å_of_the_moving_O_xyz": "O 0.00 0.00 0.00; In -0.79 -1.38 1.31; Zn -0.99 0.38 -1.87; In -0.05 2.14 0.42; Ga 2.53 -0.76 -0.73; O -0.12 2.15 -1.72; O 1.90 1.85 1.20; O -2.81 -0.35 -1.29; O 2.87 -0.99 1.01; O -0.77 -1.74 -2.59; O 0.90 -1.57 2.68; O 0.06 -3.18 0.60; In 2.00 0.31 2.66", "imaginary_wavenumber_cm⁻¹": 92, "over_the_lowest_site_eV": {"r²SCAN": 1.32, "HSE06": 1.54, "DD-PBE0": 1.56, "HISS": 1.86, "HSE06, relaxed": 1.53}, "prefactor_from_r²SCAN's_lowest_site_THz": {"100 °C": 970.0, "200 °C": 690.0, "300 °C": 570.0, "400 °C": 510.0}, "share_of_the_network's_resistance_in_r²SCAN": {"100 °C": "9%", "400 °C": "6%"}, "sets_the_barrier_in": ["r²SCAN"]}, {"step": "the film rearranges about the defect", "top": "a saddle", "sites": ["In4"], "O_moves_Å": 1.09, "film's_change": {"furthest_move": "Ga by 1.20 Å", "move_over_0.5_Å": "1 Ga, 1 O and 1 In", "bonds_broken": "2 In–O, 1 Ga–O and 1 Zn–O", "bonds_made": "2 In–O and 1 Ga–O"}, "moving_O's_metals": "Zn at 2.06 Å (5 O), In at 2.07 Å (4 O), In at 2.15 Å (5 O)", "atoms_within_3.5_Å_of_the_moving_O_xyz": "O 0.00 0.00 0.00; Zn -1.18 0.32 -1.66; In -0.88 -1.29 1.36; In 0.52 2.08 0.12; Ga 2.61 -1.00 -0.45; O -0.46 2.22 -1.71; O 1.99 1.77 1.54; O -0.95 -1.85 -2.31; O -2.96 -0.46 -1.00; O 2.70 -1.13 1.32; O -0.11 -3.17 0.82; O 0.59 -1.45 2.91", "imaginary_wavenumber_cm⁻¹": 103, "over_the_lowest_site_eV": {"r²SCAN": 1.39, "HSE06": 1.47, "DD-PBE0": 1.47, "HISS": 1.62, "HSE06, relaxed": 1.46}, "prefactor_from_r²SCAN's_lowest_site_THz": {"100 °C": 29.0, "200 °C": 25.0, "300 °C": 23.0, "400 °C": 22.0}, "share_of_the_network's_resistance_in_r²SCAN": {"100 °C": "0%", "400 °C": "0%"}, "sets_the_barrier_in": ["HSE06", "DD-PBE0", "HISS", "HSE06, relaxed"]}], "long-range_barrier_eV": {"r²SCAN": 1.32, "HSE06": 1.47, "DD-PBE0": 1.48, "HISS": 1.62, "HSE06, relaxed": 1.46}, "its_range_across_methods": {"eV": 0.3, "percent_of_their_mean": 21}, "that_barrier_plus_the_lowest_site's_formation_energy_eV": {"r²SCAN": 3.01, "HSE06": 3.16, "DD-PBE0": 3.87, "HISS": 4.25, "HSE06, relaxed": 3.26}, "plainly_relaxed_vacancies_over_the_lowest_site_in_r²SCAN_eV": {"least": 0.17, "median": 1.53}, "level_(+2/0)_between_the_lowest_forms,_from_the_conduction_edge_eV": {"r²SCAN": 0.35, "HSE06": 0.24, "DD-PBE0": -0.09, "HISS": 0.01, "HSE06, relaxed": 0.19}, "diffusivity": {"100 °C": {"log10_of_D_in_cm²/s": {"r²SCAN": -19.0, "HSE06": -19.9, "DD-PBE0": -20.1, "HISS": -22.3, "HSE06, relaxed": -19.9}, "range_in_decades": 3.3, "log10_of_D_at_the_edge": {"r²SCAN": -19.0, "HSE06": -19.9, "DD-PBE0": -22.2, "HISS": -22.5, "HSE06, relaxed": -19.9}}, "200 °C": {"log10_of_D_in_cm²/s": {"r²SCAN": -15.5, "HSE06": -15.8, "DD-PBE0": -15.9, "HISS": -17.6, "HSE06, relaxed": -15.9}, "range_in_decades": 2.1, "log10_of_D_at_the_edge": {"r²SCAN": -15.5, "HSE06": -15.8, "DD-PBE0": -17.5, "HISS": -17.8, "HSE06, relaxed": -15.9}}, "300 °C": {"log10_of_D_in_cm²/s": {"r²SCAN": -13.3, "HSE06": -13.3, "DD-PBE0": -13.4, "HISS": -14.6, "HSE06, relaxed": -13.3}, "range_in_decades": 1.4, "log10_of_D_at_the_edge": {"r²SCAN": -13.3, "HSE06": -13.3, "HSE06, relaxed": -13.3}}, "400 °C": {"log10_of_D_in_cm²/s": {"r²SCAN": -11.7, "HSE06": -11.5, "DD-PBE0": -11.6, "HISS": -12.5, "HSE06, relaxed": -11.6}, "range_in_decades": 1.0, "log10_of_D_at_the_edge": {"r²SCAN": -11.7, "HSE06": -11.5, "DD-PBE0": -12.3, "HISS": -12.7, "HSE06, relaxed": -11.6}}}, "Arrhenius_fit_of_D": {"activation_energy_eV": {"r²SCAN": 1.22, "HSE06": 1.39, "DD-PBE0": 1.41, "HISS": 1.63, "HSE06, relaxed": 1.37}, "log10_of_D0_in_cm²/s": {"r²SCAN": -2.6, "HSE06": -1.1, "DD-PBE0": -1.0, "HISS": -0.3, "HSE06, relaxed": -1.3}}, "notes": ["The defect was undone at 58 minima of charge +2, and the film gained under 0.05 eV at each.", "At 1 of the converged sites and tops the run in relaxed HSE06 failed or moved away, so the HSE06 single point stands in, plus the others' mean change on relaxing.", "In r²SCAN the level rests on a shallow neutral vacancy, whose electrons the band would probably take in a larger cell."], "run_times": ["rough r²SCAN relaxations of a search, in our DFT code, 206 runs (168 atoms): 64 to 1,237 s each on 4 vCPUs (AMD EPYC, Intel Xeon).", "rough r²SCAN searches for saddles, from guesses or nudged elastic bands, with their descents, in our DFT code, 272 runs (167 atoms): 90 to 4,780 s each on 4 vCPUs (AMD EPYC, Intel Xeon).", "rough r²SCAN nudged elastic bands with twice the images, and their saddles and descents, in our DFT code, 5 runs (167 atoms): 417 to 1,935 s each on 8 vCPUs (AMD EPYC, Intel Xeon).", "r²SCAN relaxation and single point, in our DFT code, 7 runs (167 atoms): 212 to 473 s each on 8 vCPUs (AMD EPYC, Intel Xeon).", "single points in HSE06, DD-PBE0, HISS, with the search for lower states, in our DFT code, 20 runs (167 atoms): 42 to 87 s each on one H100.", "HSE06 relaxation and single point, in our DFT code, 7 runs (167 atoms): 24 to 34 s each on one H100.", "the whole cell's rough r²SCAN force constants, by finite differences, in our DFT code, 20 runs (167 atoms): 132 to 180 s each on one H100.", "r²SCAN saddle search and single point, in our DFT code, 13 runs (167 atoms): 235 to 672 s each on 8 vCPUs (AMD EPYC, Intel Xeon).", "HSE06 saddle search and single point, in our DFT code, 12 runs (167 atoms): 30 to 80 s each on one H100.", "the molecule O₂ in each method, in our DFT code (2 atoms): 46 s on one H200."]}